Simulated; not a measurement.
{"material": "Fm-3m Al(111) on C2/c Ta₂O₅(100)", "family": "metals on semiconductors and insulators", "design": {"substrate": "Ta2O5", "film": "Al", "fit": 1}, "method": "One abrupt interface between two stoichiometric slabs in vacuum, at 0 K, with the film strained to the substrate. Indices are on the axes of each space group's standard setting. Each crystal was relaxed beforehand in r²SCAN+rVV10 in VASP. The learned potential PET-MAD ranked its faces and endings, and with D3 chose the arrangement, and but for magnetic metals and some other magnets set the film's thinning and inner displacements and each slab's far face, which DFT holds as they are. r²SCAN+rVV10 in our DFT code (PAW, 480 eV, dipole correction) relaxed up to 6 Å on each side of the interface, and the same atoms of each slab alone, for up to three pairs of endings. The values are those of the pair with the highest work of separation less the cost of its two cuts, which is the potential's less what the bare slabs gain in DFT. Band edges are those of the unstrained bulk crystals in HSE06, plus any spin–orbit shift from r²SCAN in VASP, lined up by the atoms' potentials in each slab's middle, and followed to the interface along any field there.", "check_against_measurements": {"summary": "The barriers were compared with published measurements on 249 pairs, whatever face was measured and with a pair's two barriers related by its measured gap, and were 0.45 eV off for electrons and 0.53 for holes (root mean square), with the largest misses on wide gaps. Their differences between two substrates under one metal beat predicting none, though for electrons only narrowly without the gaps of over 5 eV, but those between two metals on one substrate didn't: they were 0.44 eV off against 0.38, though 70% of those measured at 0.2 eV or more had the right sign. The works were compared with those of 62 pairs, mostly from liquid drops on ceramics or glass and then raised by 28% (the median by which the solid metals' calculated surface energies exceed their liquids' measured surface tensions), and were 0.76 J/m² too high on average, most of all on nitrides, SiC and diamond, and their differences were worse than predicting none (1.04 against 0.54 J/m²). The dipole is unchecked. Where two metals' barriers were calculated to differ by 0.65 eV or more, the measured difference was typically a third of that, so a ranking of metals is the calculation's, and may not hold in real contacts. The 25 electron barriers that were calculated at 0.6 eV or less, with 1.5 eV or more for holes, were 0.5 eV too low on average. About a fifth of the library was added after this comparison: most of its magnets, ordered alloys and semimetals, every crystal of over 24 atoms, and those with Pr, Nd or a noble gas. Eleven electron barriers with those metals, seven of them Cr's, were then 0.77 eV off, or 0.43 without Cr on BN, which was 2.2 eV too low. Three more were stopped unfinished.", "properties": {"electron barrier": {"bar": "missed, with an error in a change of substrate of 0.63 eV, against a bar of 0.40 and 1.31 for predicting no change", "least_change_taken_as_resolved": "0.65 eV"}, "hole barrier": {"bar": "missed, with an error in a change of substrate of 0.80 eV, against a bar of 0.40 and 1.71 for predicting no change", "least_change_taken_as_resolved": "0.8 eV"}}, "failed": {"a barrier's change between two metals on one substrate": "an error of 0.44 eV, against a bar of 0.40 and 0.38 for predicting no change", "work of separation": "an error in a change of 1.04 J/m², against a bar of 0.45 and 0.54 for predicting no change"}}, "known_limit": "Against measurements of liquid metals on crystals with a gap, this method's works of separation did worse than predicting no change. They are those of ideal, clean faces, and can be many times the measured ones, above all on diamond, SiC and nitrides. Our DFT code often warns that a k-mesh, which is shifted off Γ, lacks the crystal's symmetry. For 107 bulk crystals with that warning, the HSE06 gaps were within 0.1 eV of VASP's. Its effect on the slabs is untested.", "warnings": ["This is the B form of Ta₂O₅, which is made under pressure, and not the form of usual films.", "Nothing tests how far the two crystals would react in time, or whether this interface could be grown. Other faces, endings or oxygen contents can give very different values."], "caution": "Some of these results are doubtful; see the notes after them.", "substrate": {"formula": "Ta2O5", "space_group": "C2/c", "lattice_lengths_A": [12.798, 4.838, 5.511], "face": "(100)", "cells_in_the_ending": 1, "outer_planes_before_relaxing": "O₂, Ta₂ at 0.8 Å, O₂ at 1.2 Å, O₂ at 2.5 Å", "on_the_relaxed_bare_face": "each element's outermost atom lies at a depth of 0.0 Å for O and 0.8 Å for Ta", "hse06_gap_eV": 4.69, "r2scan_rvv10_gap_without_spin_orbit_coupling_eV": 3.68, "spin_orbit_coupling_included": true, "bare_ionisation_energy_eV": 8.86, "bare_electron_affinity_eV": 4.18}, "film": {"formula": "Al", "space_group": "Fm-3m", "lattice_lengths_A": [3.978, 3.978, 3.978], "face": "(111)", "cells_in_the_ending": 1, "outer_planes_before_relaxing": "Al, Al at 2.3 Å", "note": "The lattice lengths are the unstrained crystal's, and the bare levels the strained film's.", "bare_work_function_eV": 4.09}, "fit": "4 cells of Al(111) on 1 of Ta₂O₅(100), with [1-21] along [010], in 26.7 Å² and 66 atoms; the film is strained by −0.7% and −2.0% in the plane and +1.3% along its normal", "values": {"electron_barrier_eV": 0.34, "hole_barrier_eV": 4.34, "work_of_separation_J_per_m2": 1.12, "shortest_distance_across_A": 1.88, "interface_dipole_eV": -0.43}, "standard_errors": {"electron_barrier_eV": 0.2, "hole_barrier_eV": 0.2, "interface_dipole_eV": 0.2}, "definitions": {"electron_barrier_eV": "The substrate's conduction edge less the Fermi level.", "hole_barrier_eV": "The Fermi level less the substrate's valence edge.", "work_of_separation_J_per_m2": "The energy to part the interface into two relaxed slabs, with the film still strained.", "shortest_distance_across_A": "The shortest distance between an atom of the substrate and one of the film.", "interface_dipole_eV": "How far joining raises the film's levels against the substrate's, from where a common vacuum level puts them.", "standard_errors": "Rough allowances for tied endings, a field in a slab, charge in r²SCAN's bands or a semimetal's gap on the k-mesh. They aren't statistical, and leave out the method's own error."}, "search": ["the learned potential PET-MAD, with D3's dispersion, relaxed 32 placings, and has a work of separation of 1.38 J/m² for this one", "Ta₂O₅ ends, before relaxing and in one cell of its face, in O₂, Ta₂ at 0.8 Å, O₂ at 1.2 Å, O₂ at 2.5 Å"], "other_endings": [], "bonding": "shortest distance across 1.88 Å (Al–O, the film's atom first); contacts within 1.17 times their covalent radii and 0.7 Å of both atoms' shortest: Al–O 7.5 per nm² at 1.88 Å, Al–Ta 7.5 per nm² at 3.31 Å", "structure": {"cell_A": [[4.838, 0.0, 0.0], [0.0, 5.511, 0.0], [0.0, 0.0, 44.8]], "symbols": "O O Ta Ta O O O O O O Ta Ta O O O O Ta Ta O O O O O O Ta Ta O O O O Ta Ta O O O O O O Ta Ta O O Al Al Al Al Al Al Al Al Al Al Al Al Al Al Al Al Al Al Al Al Al Al Al Al", "substrate_atoms": 42, "positions_from_the_learned_potential_A": [[0.14, 5.14, 6.71], [4.69, 2.39, 6.71], [1.07, 3.65, 7.51], [3.75, 0.89, 7.51], [2.27, 2.12, 7.52], [2.56, 4.88, 7.52], [4.34, 0.99, 9.31], [0.49, 3.74, 9.31], [2.7, 2.86, 10.65], [2.14, 0.11, 10.65], [3.64, 1.34, 11.04], [1.2, 4.09, 11.04], [4.49, 5.05, 11.86], [0.35, 2.29, 11.86], [2.77, 1.22, 12.96], [2.07, 3.98, 12.96], [3.61, 4.94, 13.78], [1.23, 2.19, 13.78], [4.56, 3.41, 14.16], [0.27, 0.66, 14.16], [1.96, 2.55, 15.51], [2.88, 5.3, 15.51], [0.27, 4.44, 16.85], [4.56, 1.68, 16.85], [1.23, 2.91, 17.24], [3.61, 0.15, 17.24], [2.07, 1.12, 18.06], [2.77, 3.88, 18.06], [0.35, 2.8, 19.19], [4.49, 0.04, 19.19], [1.21, 0.98, 19.92], [3.62, 3.73, 19.92], [2.15, 4.98, 20.4], [2.69, 2.23, 20.4], [4.39, 4.12, 21.71], [0.45, 1.37, 21.71], [2.59, 0.32, 23.28], [2.26, 3.07, 23.28], [3.7, 4.3, 23.42], [1.14, 1.54, 23.42], [4.71, 2.8, 24.35], [0.14, 0.04, 24.35], [3.25, 0.06, 38.09], [4.06, 4.2, 35.76], [2.46, 4.2, 33.44], [3.26, 0.07, 31.11], [4.1, 4.2, 28.78], [2.44, 4.2, 26.57], [3.25, 2.81, 38.09], [4.06, 1.44, 35.76], [2.46, 1.45, 33.44], [3.26, 2.82, 31.11], [4.1, 1.44, 28.79], [2.43, 1.45, 26.57], [0.83, 1.43, 38.09], [1.65, 0.06, 35.76], [0.04, 0.07, 33.44], [0.84, 1.45, 31.11], [1.64, 0.07, 28.8], [0.05, 0.06, 26.24], [0.83, 4.19, 38.09], [1.65, 2.82, 35.76], [0.04, 2.82, 33.44], [0.84, 4.2, 31.11], [1.64, 2.82, 28.81], [0.01, 2.82, 26.24]], "relaxed_positions_A": [[0.14, 5.14, 6.71], [4.69, 2.39, 6.71], [1.07, 3.65, 7.51], [3.75, 0.89, 7.51], [2.27, 2.12, 7.52], [2.56, 4.88, 7.52], [4.34, 0.99, 9.31], [0.49, 3.74, 9.31], [2.7, 2.86, 10.65], [2.14, 0.11, 10.65], [3.64, 1.34, 11.04], [1.2, 4.09, 11.04], [4.49, 5.05, 11.86], [0.35, 2.29, 11.86], [2.77, 1.22, 12.96], [2.07, 3.98, 12.96], [3.61, 4.94, 13.78], [1.23, 2.19, 13.78], [4.56, 3.41, 14.16], [0.27, 0.66, 14.16], [1.96, 2.55, 15.51], [2.88, 5.3, 15.51], [0.27, 4.44, 16.85], [4.56, 1.68, 16.85], [1.23, 2.91, 17.24], [3.61, 0.15, 17.24], [2.07, 1.12, 18.06], [2.77, 3.88, 18.06], [0.34, 2.81, 19.16], [4.49, 0.06, 19.16], [1.19, 1.04, 19.97], [3.64, 3.79, 19.96], [2.16, 5.03, 20.38], [2.67, 2.27, 20.38], [4.41, 4.09, 21.72], [0.43, 1.34, 21.72], [2.56, 0.27, 23.27], [2.27, 3.03, 23.27], [3.69, 4.27, 23.44], [1.14, 1.51, 23.45], [4.72, 2.79, 24.37], [0.11, 0.02, 24.36], [3.26, 0.06, 38.06], [4.08, 4.2, 35.72], [2.47, 4.2, 33.4], [3.27, 0.07, 31.08], [4.11, 4.2, 28.73], [2.45, 4.2, 26.51], [3.26, 2.81, 38.06], [4.08, 1.44, 35.72], [2.47, 1.45, 33.4], [3.27, 2.82, 31.08], [4.12, 1.44, 28.7], [2.42, 1.45, 26.5], [0.84, 1.43, 38.06], [1.66, 0.06, 35.72], [0.05, 0.07, 33.4], [0.85, 1.45, 31.08], [1.68, 0.07, 28.76], [0.05, 0.05, 26.24], [0.84, 4.19, 38.06], [1.66, 2.82, 35.72], [0.05, 2.82, 33.4], [0.85, 4.2, 31.08], [1.67, 2.81, 28.76], [0.03, 2.81, 26.24]], "largest_force_eV_per_A": 0.035}, "notes_on_the_results": {"warnings": ["The Fermi level has reached r²SCAN's own conduction band, whose carriers hold it back, so the barriers are less sure. The edges are read just behind the relaxed atoms."]}, "run_times": ["structure search with the learned potential PET-MAD and D3 (66 atoms): 119 s on 16 vCPUs (AMD EPYC).", "r²SCAN+rVV10 potentials and edges of a bulk crystal in our DFT code (14 atoms): 9 s on 16 vCPUs (Intel Xeon).", "HSE06 band edges of a bulk crystal in our DFT code (14 atoms): 10 s on 16 vCPUs (AMD EPYC).", "r²SCAN+rVV10 relaxation of a slab in our DFT code, 3 runs (24 to 66 atoms): 37 to 141 s each on 16 vCPUs (AMD EPYC, Intel Xeon).", "r²SCAN+rVV10 single point of a slab in our DFT code, 3 runs (24 to 66 atoms): 14 to 101 s each on 16 vCPUs (AMD EPYC)."]}